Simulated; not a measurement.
{"material": "Fm-3m RbI(100) on R-3m Bi₂Te₃(0001)", "family": "junctions of semiconductors and insulators", "design": {"substrate": "Bi2Te3", "film": "RbI", "fit": 1}, "method": "One abrupt interface between two stoichiometric slabs in vacuum, at 0 K, with the film strained to the substrate. Indices are on the axes of each space group's standard setting. Each crystal was relaxed beforehand in r²SCAN+rVV10 in VASP. The learned potential PET-MAD ranked its faces and endings, and with D3 chose the arrangement, and but for magnetic metals and some other magnets set the film's thinning and inner displacements and each slab's far face, which DFT holds as they are. r²SCAN+rVV10 in our DFT code (PAW, 480 eV, dipole correction) relaxed up to 6 Å on each side of the interface, and the same atoms of each slab alone, for up to three pairs of endings. The values are those of the pair with the highest work of separation less the cost of its two cuts, which is the potential's less what the bare slabs gain in DFT. Band edges are those of the unstrained bulk crystals in HSE06, plus any spin–orbit shift, lined up by the atoms' potentials in each slab's middle, and followed to the interface along any field there. The spin–orbit shifts of Bi₂Te₃ are HSE06's own, on that build. They're how far the whole zone's edges move, against the mean potential, when the coupling is turned on. The spin–orbit shifts of RbI are from r²SCAN in VASP.", "check_against_measurements": {"summary": "The valence offsets were compared with published measurements on 103 pairs, whatever face was measured, and the conduction offsets on 40, many of them derived from measured gaps. They were 0.91 and 0.93 eV off (root mean square). Half of the valence offsets were within 0.38 eV, but 19 missed by over 1 eV, and the worst by 3.9 eV. Sorted afterwards, those with a face that is said to be made neutral by a partly filled plane, or with a warning of a field, did no better than predicting no change, and those with a gap of over 6 eV were about 1.2 eV off. The work and the dipole are unchecked. About a fifth of the library was added after this comparison: most of its magnets, ordered alloys and semimetals, every crystal of over 24 atoms, and those with Pr, Nd or a noble gas.", "properties": {"valence offset": {"bar": "missed, with a mean error in a change of 0.92 eV, against a bar of 0.35 and 1.76 for predicting no change", "least_change_taken_as_resolved": "0.95 eV"}, "conduction offset": {"bar": "missed, with a mean error in a change of 0.70 eV, against a bar of 0.35 and 1.42 for predicting no change", "least_change_taken_as_resolved": "0.95 eV"}}}, "known_limit": "Our DFT code often warns that a k-mesh, which is shifted off Γ, lacks the crystal's symmetry. For 107 bulk crystals with that warning, the HSE06 gaps were within 0.1 eV of VASP's. Its effect on the slabs is untested.", "warnings": ["Nothing tests how far the two crystals would react in time, or whether this interface could be grown. Other faces, endings or oxygen contents can give very different values."], "caution": "Some of these results are doubtful; see the notes after them.", "substrate": {"formula": "Bi2Te3", "space_group": "R-3m", "lattice_lengths_A": [4.393, 4.393, 31.582], "face": "(0001)", "cells_in_the_ending": 1, "outer_planes_before_relaxing": "Te, Bi at 1.7 Å", "on_the_relaxed_bare_face": "each element's outermost atom lies at a depth of 0.0 Å for Te and 1.7 Å for Bi", "hse06_gap_eV": 0.08, "r2scan_rvv10_gap_without_spin_orbit_coupling_eV": 0.72, "spin_orbit_coupling_included": true, "bare_ionisation_energy_eV": 5.3, "bare_electron_affinity_eV": 5.22}, "film": {"formula": "RbI", "space_group": "Fm-3m", "lattice_lengths_A": [7.315, 7.315, 7.315], "face": "(100)", "cells_in_the_ending": 1, "outer_planes_before_relaxing": "RbI, RbI at 3.7 Å", "on_the_relaxed_bare_face": "each element's outermost atom lies at a depth of 0.0 Å for I and 0.0 Å for Rb", "note": "The lattice lengths are the unstrained crystal's, and the bare levels the strained film's.", "hse06_gap_eV": 4.61, "r2scan_rvv10_gap_without_spin_orbit_coupling_eV": 4.42, "spin_orbit_coupling_included": true, "bare_ionisation_energy_eV": 5.89, "bare_electron_affinity_eV": 1.29}, "fit": "3 cells of RbI(100) on 5 of Bi₂Te₃(0001), with [001] along [10-10], in 83.6 Å² and 105 atoms; the film is strained by +4.0% and +0.1% in the plane and −0.1% along its normal", "values": {"valence_offset_eV": -0.87, "conduction_offset_eV": 3.66, "work_of_separation_J_per_m2": 0.21, "shortest_distance_across_A": 3.92, "interface_dipole_eV": -0.27, "alignment": "straddling (type I), with the lower conduction edge in Bi₂Te₃ and the higher valence edge in Bi₂Te₃"}, "standard_errors": {}, "definitions": {"valence_offset_eV": "The film's valence edge less the substrate's.", "conduction_offset_eV": "The film's conduction edge less the substrate's.", "work_of_separation_J_per_m2": "The energy to part the interface into two relaxed slabs, with the film still strained.", "shortest_distance_across_A": "The shortest distance between an atom of the substrate and one of the film.", "interface_dipole_eV": "How far joining raises the film's levels against the substrate's, from where a common vacuum level puts them."}, "search": ["the learned potential PET-MAD, with D3's dispersion, relaxed 32 placings, and has a work of separation of 0.26 J/m² for this one", "Bi₂Te₃ ends, before relaxing and in one cell of its face, in Te, Bi at 1.7 Å", "RbI ends, before relaxing and in one cell of its face, in RbI, RbI at 3.7 Å"], "other_endings": [], "bonding": "shortest distance across 3.92 Å (Rb–Te, the film's atom first); contacts within 1.17 times their covalent radii and 0.7 Å of both atoms' shortest: Rb–Te 6.0 per nm² at 3.92–4.17 Å", "structure": {"cell_A": [[0.0, 7.609, 0.0], [-10.983, -3.805, 0.0], [0.0, 0.0, 60.48]], "symbols": "Te Bi Te Bi Te Te Bi Te Bi Te Te Bi Te Bi Te Te Bi Te Bi Te Te Bi Te Bi Te Te Bi Te Bi Te Te Bi Te Bi Te Te Bi Te Bi Te Te Bi Te Bi Te Te Bi Te Bi Te Te Bi Te Bi Te Te Bi Te Bi Te Te Bi Te Bi Te Te Bi Te Bi Te Te Bi Te Bi Te Rb I Rb I Rb I Rb I Rb I Rb I Rb I Rb I Rb I Rb I Rb I Rb I Rb I Rb I Rb I", "substrate_atoms": 75, "positions_from_the_learned_potential_A": [[-8.78, 0.0, 6.92], [-6.58, 1.27, 8.62], [-8.78, 2.54, 10.69], [-8.79, 0.0, 12.73], [-6.59, 1.27, 14.44], [-8.79, 2.54, 17.46], [-6.59, 3.8, 19.18], [-6.59, 1.27, 21.21], [-8.79, 2.54, 23.25], [-6.59, 3.8, 24.97], [-6.59, 1.27, 27.98], [-8.79, 2.54, 29.7], [-8.79, -0.01, 31.75], [-6.6, 1.27, 33.83], [-8.79, 2.53, 35.52], [-4.39, 0.0, 6.92], [-2.19, 1.27, 8.62], [-4.39, 2.54, 10.69], [-4.39, 0.0, 12.73], [-2.2, 1.27, 14.44], [-4.39, 2.54, 17.46], [-2.2, 3.8, 19.18], [-2.2, 1.27, 21.21], [-4.39, 2.54, 23.25], [-2.2, 3.8, 24.97], [-2.2, 1.27, 27.98], [-4.39, 2.54, 29.7], [-4.39, -0.01, 31.74], [-2.21, 1.26, 33.77], [-4.4, 2.52, 35.52], [-6.58, 3.81, 6.92], [-4.39, 5.08, 8.62], [-6.59, -1.26, 10.69], [-6.59, 3.8, 12.73], [-4.39, 5.07, 14.44], [-6.59, -1.27, 17.46], [-4.39, -0.0, 19.18], [-4.39, 5.07, 21.21], [-6.59, -1.27, 23.25], [-4.39, -0.0, 24.97], [-4.39, 5.07, 27.98], [-6.59, -1.27, 29.7], [-6.59, 3.79, 31.76], [-4.4, 5.06, 33.8], [-6.6, -1.31, 35.51], [-10.98, -3.8, 6.92], [-8.78, -2.53, 8.62], [-10.98, -1.26, 10.69], [-10.98, -3.8, 12.73], [-8.79, -2.54, 14.44], [-10.98, -1.27, 17.46], [-8.79, -0.0, 19.18], [-8.79, -2.54, 21.21], [-10.98, -1.27, 23.25], [-8.79, -0.0, 24.97], [-8.79, -2.54, 27.98], [-0.0, 2.54, 29.7], [-0.01, 0.02, 31.73], [-8.8, -2.54, 33.8], [-0.02, 2.57, 35.49], [-2.19, 3.81, 6.92], [-10.98, 1.27, 8.62], [-2.19, 6.34, 10.69], [-2.2, 3.8, 12.73], [-0.0, 5.07, 14.44], [-2.2, 6.34, 17.46], [-0.0, 7.61, 19.18], [-0.0, 5.07, 21.21], [-2.2, 6.34, 23.25], [-0.0, 7.61, 24.97], [-10.98, 1.27, 27.98], [-2.2, 6.34, 29.7], [-2.19, 3.82, 31.73], [-0.0, 5.07, 33.76], [-2.19, 6.37, 35.49], [-10.24, 0.6, 53.53], [-10.24, -3.2, 53.56], [-10.23, -3.19, 49.9], [-2.92, 0.6, 49.89], [-10.24, 0.6, 46.24], [-10.24, -3.2, 46.24], [-10.24, -3.21, 42.58], [-10.25, 0.61, 42.58], [-10.23, 0.61, 38.86], [-10.24, -3.21, 39.02], [-6.58, 4.41, 53.53], [-6.58, 0.6, 53.56], [-6.57, 0.61, 49.9], [-10.25, 0.6, 49.89], [-6.58, 4.41, 46.24], [-6.58, 0.6, 46.24], [-6.58, 0.62, 42.59], [-6.58, 4.42, 42.59], [-6.58, 4.38, 38.87], [-6.58, 0.66, 39.04], [-2.92, 0.6, 53.53], [-2.92, 4.41, 53.56], [-2.91, 4.41, 49.9], [-6.59, 4.4, 49.89], [-2.92, 0.6, 46.24], [-2.92, 4.41, 46.24], [-2.92, 4.41, 42.58], [-2.92, 0.61, 42.59], [-2.92, 0.62, 38.87], [-2.92, 4.4, 39.02]], "relaxed_positions_A": [[-8.78, 0.0, 6.92], [-6.58, 1.27, 8.62], [-8.78, 2.54, 10.69], [-8.79, 0.0, 12.73], [-6.59, 1.27, 14.44], [-8.79, 2.54, 17.46], [-6.59, 3.8, 19.18], [-6.59, 1.27, 21.21], [-8.79, 2.54, 23.25], [-6.59, 3.8, 24.97], [-6.59, 1.27, 27.98], [-8.79, 2.54, 29.7], [-8.79, -0.01, 31.75], [-6.59, 1.27, 33.82], [-8.78, 2.52, 35.52], [-4.39, 0.0, 6.92], [-2.19, 1.27, 8.62], [-4.39, 2.54, 10.69], [-4.39, 0.0, 12.73], [-2.2, 1.27, 14.44], [-4.39, 2.54, 17.46], [-2.2, 3.8, 19.18], [-2.2, 1.27, 21.21], [-4.39, 2.54, 23.25], [-2.2, 3.8, 24.97], [-2.2, 1.27, 27.98], [-4.39, 2.54, 29.7], [-4.39, -0.01, 31.75], [-2.21, 1.25, 33.77], [-4.4, 2.51, 35.52], [-6.58, 3.81, 6.92], [-4.39, 5.08, 8.62], [-6.59, -1.26, 10.69], [-6.59, 3.8, 12.73], [-4.39, 5.07, 14.44], [-6.59, -1.27, 17.46], [-4.39, 0.0, 19.18], [-4.39, 5.07, 21.21], [-6.59, -1.27, 23.25], [-4.39, 0.0, 24.97], [-4.39, 5.07, 27.98], [-6.59, -1.27, 29.7], [-6.59, 3.79, 31.76], [-4.4, 5.06, 33.8], [-6.59, -1.3, 35.5], [-10.98, -3.8, 6.92], [-8.78, -2.53, 8.62], [-10.98, -1.26, 10.69], [-10.98, -3.8, 12.73], [-8.79, -2.54, 14.44], [-10.98, -1.27, 17.46], [-8.79, 0.0, 19.18], [-8.79, -2.54, 21.21], [-10.98, -1.27, 23.25], [-8.79, 0.0, 24.97], [-8.79, -2.54, 27.98], [0.0, 2.54, 29.7], [-0.01, 0.01, 31.74], [-8.79, -2.55, 33.8], [-0.01, 2.54, 35.49], [-2.19, 3.81, 6.92], [-10.98, 1.27, 8.62], [-2.19, 6.34, 10.69], [-2.2, 3.8, 12.73], [0.0, 5.07, 14.44], [-2.2, 6.34, 17.46], [0.0, 7.61, 19.18], [0.0, 5.07, 21.21], [-2.2, 6.34, 23.25], [0.0, 7.61, 24.97], [-10.98, 1.27, 27.98], [-2.2, 6.34, 29.7], [-2.19, 3.81, 31.74], [0.0, 5.06, 33.77], [-2.19, 6.35, 35.49], [-10.24, 0.61, 53.5], [-10.24, -3.2, 53.53], [-10.23, -3.19, 49.87], [-2.93, 0.6, 49.87], [-10.24, 0.6, 46.21], [-10.24, -3.2, 46.21], [-10.24, -3.21, 42.58], [-10.24, 0.6, 42.55], [-10.24, 0.61, 38.92], [-10.25, -3.22, 38.94], [-6.58, 4.41, 53.5], [-6.58, 0.6, 53.53], [-6.57, 0.61, 49.87], [-10.25, 0.6, 49.87], [-6.58, 4.41, 46.21], [-6.58, 0.6, 46.21], [-6.58, 0.62, 42.59], [-6.58, 4.42, 42.55], [-6.58, 4.4, 38.92], [-6.58, 0.66, 38.96], [-2.92, 0.61, 53.5], [-2.92, 4.41, 53.53], [-2.91, 4.42, 49.87], [-6.59, 4.41, 49.87], [-2.92, 0.6, 46.21], [-2.92, 4.41, 46.21], [-2.92, 4.41, 42.58], [-2.92, 0.61, 42.55], [-2.92, 0.62, 38.92], [-2.92, 4.39, 38.94]], "largest_force_eV_per_A": 0.029}, "notes_on_the_results": {"warnings": ["Spin–orbit coupling may close or invert Bi₂Te₃'s gap, so its edges may be out by a few tenths of an eV.", "The comparison with measurements had no search of the whole zone, and took every spin–orbit shift from r²SCAN, so it doesn't test how the edges of Bi₂Te₃ are found here."]}, "run_times": ["structure search with the learned potential PET-MAD and D3 (105 atoms): 112 s on 16 vCPUs (AMD EPYC).", "r²SCAN+rVV10 potentials and edges of a bulk crystal in our DFT code, 2 runs (2 to 5 atoms): 3 to 7 s each on 16 vCPUs (AMD EPYC).", "HSE06 band edges of a bulk crystal in our DFT code, 2 runs (2 to 5 atoms): 5 to 10 s each on 16 vCPUs (AMD EPYC).", "r²SCAN+rVV10 relaxation of a slab in our DFT code, 3 runs (30 to 105 atoms): 19 to 187 s each on 16 vCPUs (AMD EPYC).", "r²SCAN+rVV10 single point of a slab in our DFT code, 3 runs (30 to 105 atoms): 21 to 180 s each on 16 vCPUs (AMD EPYC, Intel Xeon).", "HSE06 band edges of Bi₂Te₃, at listed points and over the zone, in our DFT code (5 atoms): 14 s on 16 vCPUs (AMD EPYC).", "HSE06 band edges of Bi₂Te₃ over the zone, without and with spin–orbit coupling, each started from r²SCAN, in our DFT code (5 atoms): 174 s on 16 vCPUs (Intel Xeon).", "HSE06 band edges of RbI, at listed points and over the zone, in our DFT code (2 atoms): 14 s on 16 vCPUs (AMD EPYC)."]}